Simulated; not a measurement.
{"series": "Interstitials at the prismatic ⟨a⟩ edge dislocation in Ti", "what_changes": "the defect", "about": "These values are gathered from the members' own records, and the series may have further members that aren't given here. A pair of members is compared in the methods that have both. The methods disagree on it if two put it in opposite orders, each by more than any stated margin, and it's otherwise too close to tell if one is within that margin. Signs are counted likewise. A percentage is null where the mean size is within the margin. Agreement between methods doesn't show that they're right.", "quantities": [{"quantity": "the binding energy at the best place found, in eV (positive for attraction)", "methods_and_checks": ["Plane-wave PAW DFT, on periodic arrays of dislocations 1 to 4 nm apart. PBEsol relaxed the structures, or RPBE those of Fe, Co and Ni, and the other methods are single points. This kind of calculation narrowly missed its check against measurements. r²SCAN gave 9 of 13 bindings within a factor of 1.5 (median error 18%), while H in Al, N in Fe, O in Ta and Ag in Al were 36 to 70% too weak. Differences between like cases had 13 of 16 signs right, but a median error of 53%, where 50% was allowed. That covers only the hosts Al, Fe, Ni, Cu, Ag, Ta and W."], "members": [{"member": "H", "PBEsol": 0.17, "RPBE": 0.2}, {"member": "He"}, {"member": "B", "RPBE": 0.18}, {"member": "C", "PBEsol": 0.16, "RPBE": 0.15}, {"member": "N", "PBEsol": 0.11, "RPBE": 0.09}, {"member": "O", "note": "Its record lists doubts.", "PBEsol": 0.11, "RPBE": 0.08}, {"member": "F"}, {"member": "S"}, {"member": "Cl"}, {"member": "Ti", "note": "Its record lists doubts."}]}]}